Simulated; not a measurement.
{"film": "amorphous In–Ga–Zn oxide (In:Ga:Zn = 5:1:6)", "defect": "one H in an oxygen vacancy", "series": "Single H atoms in oxygen vacancies in amorphous In–Ga–Zn oxide (In:Ga:Zn = 5:1:6), from site to site", "method": "Plane-wave PAW DFT in our DFT code, at the one k-point (¼, ¼, ¼) and at the film's own fixed lattice. r²SCAN found the structures, with the middle of a smooth cutoff at 330 eV in the searches and then at 540 eV. HSE06, DD-PBE0 and HISS are single points at those structures, at 510 eV. DD-PBE0 has 1/ε∞ = 0.256 of exact exchange, by the film's calculated ε∞, and HISS is a double range-separated hybrid. An even number of electrons was relaxed without spin, and then tested for a lower magnetic state in r²SCAN, but in the hybrids only at saddles with a narrow gap. \"HSE06, relaxed\" is no single point, but has each structure converged again in HSE06. At each charge DFT relaxed starting structures about the site, and for a full shell that stayed there a learned potential proposed more. The lowest form at the site was taken, which needn't be the lowest in the cell. Where hops were searched, it then settled, step by step, into any lower minimum that it reaches with its electrons kept, either over less than 0.2 eV or, if that minimum is no hop away, by a way no higher than its lowest hop. Values are for the settled form unless they say otherwise. Only forms with the H on metal were searched, and a hydroxyl beside trapped electrons may lie lower. Further electrons count as the defect's if a metal within 4.2 Å of the H has a good share of them, so their trap may be a new bond beside it. Some starts at −1 moved metals or an O by 1 to 3 Å to make room for one, and how fast such a form arises is unknown. The learned potential followed up only the first round of those starts, and only where that gave a new or lower form. A hop moves an O or H by over 1.5 Å to another site, or changes what an H is bonded to. It keeps any trapped electrons at every minimum and saddle on its way, and in r²SCAN has a barrier back of at least 0.15 eV. Its barrier is r²SCAN's highest saddle over the start, with no zero-point energy or correction for images. Where it has several, those within 0.1 eV of that one were tested too, and some lower ones, as where its prefactor is large. Its rate adds the waiting time over any of them that lengthens the wait by a quarter or more in some method. An untested one may still be the slowest. A rate is along that one way, and counts no time in any minimum but the start. A hop's end may fall further. A single hop may be undone, so these aren't the activation energies of diffusion. Climbing-image nudged elastic bands (NEBs) ran towards the likeliest neighbouring minima. A saddle was sought at each hump, and any that converged was relaxed down both sides, until saddles, or NEBs with no hump, joined the two ends, or a few rounds had run. The lowest hops found are given, with each sort of end in turn. Rates are from harmonic transition-state theory with quantum modes and no thermal expansion, times Skodje and Truhlar's tunnelling factor for a parabolic barrier. A prefactor is one saddle's rate divided by exp(−barrier/kT), so it includes the zero-point energy, which the barrier leaves out. Every method's rate has r²SCAN's prefactor, in which any other mode within 15 cm⁻¹ of zero counts as 15. The modes are the whole cell's, at the lower cutoff. Structures and charges are r²SCAN's. In, Ga and Zn count as bonded to O within 2.65, 2.35 and 2.5 Å, and to H within 2.45, 2.2 and 2.25. A bond to O is broken or made if it passes that by 0.15 Å on both sides. Coordinates are in Å from the O, the vacant site, the H or the middle of two H.", "film's_making": "The film is modelled by 7 cubic, periodic and stoichiometric cells of 162 atoms, with no surface and no hydrogen of their own. A learned potential cooled each from a melt, at 10 K/ps from 1,900 to 700 K, at no pressure. 1 more of this film's cells was dropped for beginning to crystallise. r²SCAN relaxed the cells to zero pressure, though a cube keeps a shear stress of about 1 GPa, and aged them: it put a vacancy (neutral, and +2) or a proton at each O, or a hydride beside each metal atom, relaxed, undid that and relaxed again, and kept any form that was over 0.04 eV lower with no O–O or metal–metal bond. A wider search can still find lower ones. A sputtered or ALD film isn't made so, and its structure may differ.", "known_errors": "At 34 sites r²SCAN's search was repeated with twice the effort and another seed. Of their 50 lowest barriers, 37 stayed within 0.05 eV. The rest moved by a median of 24%, and three several-fold, mostly as the defect began in another form. At the full cutoff and with opposite finite differences, 12 hops' r²SCAN prefactors moved by 0.08 of a decade (root mean square; 20%), but the harmonic approximation itself wasn't tested. Converged again in cells eight times as large, in r²SCAN at the lower cutoff, 61 barriers moved by 0.10 eV (root mean square; 12% of their mean), and most where the defect rearranges the film widely. Nine more had saddles whose filled level lay over r²SCAN's conduction edge or within 0.3 eV of it, and at least four of those ionised. Even with their electrons kept at the defect, the nine fell by 25% on average (17% in HSE06 at those structures), and two by over 75%. At the same structures, 31 r²SCAN barriers differed in VASP by 0.05 eV (root mean square; 6%). Against the RPA at the same structures, 36 barriers of defects with H were on average 12% lower in r²SCAN, and 7 to 8% in HSE06 and DD-PBE0, while HISS's scattered by 12%. For 24 of bare vacancies, the root mean square difference was 5% in HSE06 and DD-PBE0, 10% in r²SCAN and 14% in HISS.", "lab_check": "We found no measured barrier or rate that is known to be this defect's, so these values are unchecked. Models of films' anneals and transistors' drift that were built on like calculations have missed their tests against measurements.", "cell": {"atoms": "In30 Ga6 Zn36 O90", "side_Å": 12.78, "film's_density_g/cm³": 6.14}, "site": "cell 5, site 123 (In3Ga), an O that was chosen at random, apart from its cell's others", "charges": [{"charge": "+1", "start": {"vacant_O_site_in_the_perfect_film": {"its_metals_(and_how_many_O_each_has)": "Ga at 1.83 Å (4 O), In at 2.17 Å (5 O), In at 2.20 Å (5 O), In at 2.65 Å (5 O)", "Bader_charge_e": -1.31, "electron's_potential_energy_over_the_mean_at_O_eV": 0.4}, "hydrogen_is": "H on metal", "hydrogen": [{"nearest_O_Å": 2.622, "its_metals": "Ga at 1.62 Å (3 O), In at 2.26 Å (4 O)", "Bader_charge_e": -0.47}]}, "search": "36 relaxations at neighbouring places, 20 NEBs and 25 saddles", "ionising": "It can give electrons to the conduction band, as it becomes a hydroxyl. In r²SCAN the lowest such way found has its top 1.10 eV over the start. That is only an upper bound, and has no rate, since the band lies well over its true edge at this k-point.", "hops": [{"hop": "from H on metal to a hydroxyl", "saddles_on_the_way": 1, "H_moves_Å": [2.35], "film's_change": {"furthest_move": "In by 0.42 Å", "bonds_broken": "1 In–O", "bonds_made": "1 In–O"}, "saddle": {"its_unstable_mode_moves_most": "H", "hydrogen": [{"nearest_O_Å": 1.357, "next_O_Å": 2.72, "between_those_O_Å": 3.07, "nearest_O's_metals": "In at 2.08 Å (4 O), In at 2.16 Å (6 O), In at 2.19 Å (5 O)", "its_metals": "Ga at 1.77 Å (3 O), In at 2.31 Å (4 O)", "Bader_charge_e": 0.03}], "atoms_within_3.5_Å_of_the_moving_H_xyz": "H 0.00 0.00 0.00; O 1.15 0.29 0.66; Ga -1.31 -0.64 -1.00; In -0.19 0.99 2.08; O -0.06 2.48 -1.12; O -0.90 -2.50 -0.75; O 1.88 0.27 -2.17; Zn 0.21 1.32 -2.65; O -1.19 0.02 -2.74; In 2.77 1.17 -0.53; In 2.52 -1.20 1.39; O 2.32 -2.30 -0.63; O -3.17 -0.95 -0.64; Zn 0.71 -3.32 0.13; O -1.67 2.39 1.77; O 1.02 -2.65 2.00", "imaginary_wavenumber_cm⁻¹": 1283}, "end": {"hydrogen_is": "a hydroxyl", "hydrogen": [{"nearest_O_Å": 0.972, "next_O_Å": 2.21, "between_those_O_Å": 2.77, "nearest_O's_metals": "In at 2.18 Å (6 O), In at 2.20 Å (4 O), In at 2.24 Å (5 O)", "Bader_charge_e": 0.57}], "trapped_electrons": {"of_the_highest_filled_level": "Ga with 3 O has 19% (and gains 0.67 e), In with 4 O has 13% (and gains 0.40 e)", "closest_of_those_metals": "Ga–In at 3.22 Å, against 3.72 in the perfect film"}}, "end_over_the_start_eV": {"r²SCAN": 0.24, "HSE06": 0.25, "DD-PBE0": 0.27, "HISS": 0.5, "HSE06, relaxed": 0.24}, "barrier_eV": {"r²SCAN": 0.97, "HSE06": 1.03, "DD-PBE0": 1.04, "HISS": 1.2, "HSE06, relaxed": 1.03}, "barrier's_range_across_methods": {"eV": 0.22, "percent_of_their_mean": 21}, "zero-point_change_eV": -0.07, "rates": {"100 °C": {"prefactor_THz": 530.0, "log10_of_the_rate_per_second": {"r²SCAN": 1.6, "HSE06": 0.9, "DD-PBE0": 0.6, "HISS": -1.4, "HSE06, relaxed": 0.8}, "range_in_decades": 3.0, "H's_rate_over_D's": 4.2}, "250 °C": {"prefactor_THz": 170.0, "log10_of_the_rate_per_second": {"r²SCAN": 4.8, "HSE06": 4.3, "DD-PBE0": 4.2, "HISS": 2.7, "HSE06, relaxed": 4.3}, "range_in_decades": 2.1, "H's_rate_over_D's": 2.3}, "400 °C": {"prefactor_THz": 110.0, "log10_of_the_rate_per_second": {"r²SCAN": 6.7, "HSE06": 6.4, "DD-PBE0": 6.2, "HISS": 5.1, "HSE06, relaxed": 6.3}, "range_in_decades": 1.7, "H's_rate_over_D's": 1.9}}}, {"hop": "from H on metal to a hydroxyl", "saddles_on_the_way": 1, "H_moves_Å": [2.2], "film's_change": {"furthest_move": "O by 0.62 Å", "move_over_0.5_Å": "1 O", "bonds_broken": "1 Ga–O", "bonds_made": "1 Zn–O"}, "saddle": {"its_unstable_mode_moves_most": "H", "hydrogen": [{"nearest_O_Å": 1.382, "next_O_Å": 2.54, "between_those_O_Å": 3.06, "nearest_O's_metals": "Zn at 2.02 Å (4 O), Zn at 2.04 Å (4 O), In at 2.14 Å (5 O)", "its_metals": "Ga at 1.83 Å (3 O)", "Bader_charge_e": 0.02}], "atoms_within_3.5_Å_of_the_moving_H_xyz": "H 0.00 0.00 0.00; O 0.52 1.19 -0.46; Ga -0.76 -1.57 -0.54; Zn 0.94 0.21 -2.20; In 0.56 -0.18 2.44; O 2.05 -0.84 1.24; In -1.05 2.27 0.50; O -0.52 -1.02 -2.31; O -0.92 1.26 2.34; O 2.59 -0.81 -1.68; O -2.93 1.42 0.17; Zn 1.80 2.72 -0.14; O -2.61 -2.03 -0.20; O -0.23 -3.38 -0.26; In -3.23 -0.40 1.03", "imaginary_wavenumber_cm⁻¹": 1362}, "end": {"hydrogen_is": "a hydroxyl", "hydrogen": [{"nearest_O_Å": 0.982, "next_O_Å": 1.96, "between_those_O_Å": 2.91, "nearest_O's_metals": "Zn at 2.06 Å (4 O), Zn at 2.13 Å (4 O), In at 2.22 Å (5 O)", "Bader_charge_e": 0.58}], "trapped_electrons": {"of_the_highest_filled_level": "Ga with 3 O has 21% (and gains 0.68 e), In with 4 O has 8% (and gains 0.28 e)", "closest_of_those_metals": "Ga–In at 3.47 Å, against 3.72 in the perfect film"}}, "end_over_the_start_eV": {"r²SCAN": 0.33, "HSE06": 0.36, "DD-PBE0": 0.4, "HISS": 0.68, "HSE06, relaxed": 0.35}, "barrier_eV": {"r²SCAN": 1.14, "HSE06": 1.19, "DD-PBE0": 1.21, "HISS": 1.43, "HSE06, relaxed": 1.19}, "barrier's_range_across_methods": {"eV": 0.3, "percent_of_their_mean": 24}, "zero-point_change_eV": -0.09, "rates": {"100 °C": {"prefactor_THz": 1800.0, "log10_of_the_rate_per_second": {"r²SCAN": -0.1, "HSE06": -0.9, "DD-PBE0": -1.1, "HISS": -4.1, "HSE06, relaxed": -0.9}, "range_in_decades": 4.0, "H's_rate_over_D's": 4.9}, "250 °C": {"prefactor_THz": 440.0, "log10_of_the_rate_per_second": {"r²SCAN": 3.7, "HSE06": 3.2, "DD-PBE0": 3.0, "HISS": 0.8, "HSE06, relaxed": 3.1}, "range_in_decades": 2.8, "H's_rate_over_D's": 2.3}, "400 °C": {"prefactor_THz": 270.0, "log10_of_the_rate_per_second": {"r²SCAN": 5.9, "HSE06": 5.5, "DD-PBE0": 5.3, "HISS": 3.7, "HSE06, relaxed": 5.5}, "range_in_decades": 2.2, "H's_rate_over_D's": 1.9}}, "notes": ["At the end, in r²SCAN, the highest filled level lies over the conduction edge or within 0.3 eV of it, so in a larger cell the band may take its electrons."]}, {"hop": "H moves among the metals", "saddles_on_the_way": 1, "H_moves_Å": [4.09], "film's_change": {"furthest_move": "Ga by 0.88 Å", "move_over_0.5_Å": "1 Ga", "bonds_made": "1 Ga–O"}, "saddle": {"its_unstable_mode_moves_most": "H", "hydrogen": [{"nearest_O_Å": 2.346, "its_metals": "Ga at 1.71 Å (4 O)", "Bader_charge_e": -0.45}], "atoms_within_3.5_Å_of_the_moving_H_xyz": "H 0.00 0.00 0.00; Ga 0.83 -1.49 0.10; O -0.69 -1.81 1.33; O 2.05 -0.72 -1.13; In -1.03 0.10 2.25; O -0.71 2.01 1.60; Zn -2.05 -0.21 -1.97; Zn 1.02 -1.38 -2.57; O 0.39 -2.98 -1.19; Zn 3.14 0.77 -0.68; O -0.95 -1.48 -2.87; Zn -2.63 -2.07 0.72", "imaginary_wavenumber_cm⁻¹": 331}, "end": {"hydrogen_is": "H on metal", "hydrogen": [{"nearest_O_Å": 2.673, "its_metals": "Zn at 1.63 Å (3 O), Zn at 1.82 Å (4 O)", "Bader_charge_e": -0.39}]}, "end_over_the_start_eV": {"r²SCAN": 0.28, "HSE06": 0.28, "DD-PBE0": 0.28, "HISS": 0.33, "HSE06, relaxed": 0.27}, "barrier_eV": {"r²SCAN": 1.39, "HSE06": 1.44, "DD-PBE0": 1.44, "HISS": 1.54, "HSE06, relaxed": 1.44}, "barrier's_range_across_methods": {"eV": 0.15, "percent_of_their_mean": 10}, "zero-point_change_eV": -0.04, "rates": {"100 °C": {"prefactor_THz": 21.0, "log10_of_the_rate_per_second": {"r²SCAN": -5.5, "HSE06": -6.1, "DD-PBE0": -6.2, "HISS": -7.5, "HSE06, relaxed": -6.1}, "range_in_decades": 2.0, "H's_rate_over_D's": 1.6}, "250 °C": {"prefactor_THz": 17.0, "log10_of_the_rate_per_second": {"r²SCAN": -0.2, "HSE06": -0.6, "DD-PBE0": -0.7, "HISS": -1.6, "HSE06, relaxed": -0.6}, "range_in_decades": 1.4, "H's_rate_over_D's": 1.5}, "400 °C": {"prefactor_THz": 15.0, "log10_of_the_rate_per_second": {"r²SCAN": 2.8, "HSE06": 2.4, "DD-PBE0": 2.4, "HISS": 1.6, "HSE06, relaxed": 2.4}, "range_in_decades": 1.1, "H's_rate_over_D's": 1.4}}}]}], "note_on_the_runs": "A run of rough relaxations has up to four, with the time of all and the steps of the longest.", "run_times": ["rough r²SCAN relaxations of a search, in our DFT code, 9 runs (162 atoms): 193 to 457 s each on 8 vCPUs (AMD EPYC).", "rough r²SCAN bands, with their saddles and descents, in our DFT code, 20 runs (162 atoms): 105 to 1,325 s each on 8 vCPUs (AMD EPYC, Intel Xeon).", "r²SCAN saddle search and single point, in our DFT code, 4 runs (162 atoms): 177 to 188 s each on 8 vCPUs (AMD EPYC).", "single points in HSE06, DD-PBE0, HISS, with the search for lower states, in our DFT code, 6 runs (162 atoms): 36 to 92 s each on one H200.", "HSE06 saddle search and single point, in our DFT code, 3 runs (162 atoms): 25 to 28 s each on one H200.", "r²SCAN relaxation and single point, in our DFT code, 3 runs (162 atoms): 143 to 248 s each on 8 vCPUs (AMD EPYC).", "HSE06 relaxation and single point, in our DFT code, 3 runs (162 atoms): 20 to 21 s each on one H200.", "the whole cell's rough r²SCAN force constants, by finite differences, in our DFT code, 4 runs (162 atoms): 150 to 155 s each on one H200."]}